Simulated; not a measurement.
{"material": "P-4m2 InGaAs₂(100) [zincblende (110)] on P2/c ScTaO₄(110)", "family": "junctions of semiconductors and insulators", "design": {"substrate": "ScTaO4", "film": "InGaAs2", "fit": 1}, "method": "One abrupt interface between two stoichiometric slabs in vacuum, at 0 K, with the film strained to the substrate. Indices are on the axes of each space group's standard setting. Each crystal was relaxed beforehand in r²SCAN+rVV10 in VASP. The learned potential PET-MAD ranked its faces and endings, and with D3 chose the arrangement, and but for magnetic metals and some other magnets set the film's thinning and inner displacements and each slab's far face, which DFT holds as they are. r²SCAN+rVV10 in our DFT code (PAW, 480 eV, dipole correction) relaxed up to 6 Å on each side of the interface, and the same atoms of each slab alone, for up to three pairs of endings. The values are those of the pair with the highest work of separation less the cost of its two cuts, which is the potential's less what the bare slabs gain in DFT. Band edges are those of the unstrained bulk crystals in HSE06, plus any spin–orbit shift from r²SCAN in VASP, lined up by the atoms' potentials in each slab's middle, and followed to the interface along any field there.", "check_against_measurements": {"summary": "The valence offsets were compared with published measurements on 103 pairs, whatever face was measured, and the conduction offsets on 40, many of them derived from measured gaps. They were 0.91 and 0.93 eV off (root mean square). Half of the valence offsets were within 0.38 eV, but 19 missed by over 1 eV, and the worst by 3.9 eV. Sorted afterwards, those with a face that is said to be made neutral by a partly filled plane, or with a warning of a field, did no better than predicting no change, and those with a gap of over 6 eV were about 1.2 eV off. The work and the dipole are unchecked. About a fifth of the library was added after this comparison: most of its magnets, ordered alloys and semimetals, every crystal of over 24 atoms, and those with Pr, Nd or a noble gas.", "properties": {"valence offset": {"bar": "missed, with a mean error in a change of 0.92 eV, against a bar of 0.35 and 1.76 for predicting no change", "least_change_taken_as_resolved": "0.95 eV"}, "conduction offset": {"bar": "missed, with a mean error in a change of 0.70 eV, against a bar of 0.35 and 1.42 for predicting no change", "least_change_taken_as_resolved": "0.95 eV"}}}, "warnings": ["Under this face, InGaAs₂'s ordered cell has planes with unlike shares of In and Ga, where a random alloy's are alike. So its bare levels and the values belong to this ordering and ending, and needn't be the alloy's.", "InGaAs₂ is a small ordered cell, which stands for a crystal whose mixed atoms are usually disordered. Its gap and band edges may differ from a random one's by a few tenths of an eV.", "Nothing tests how far the two crystals would react in time, or whether this interface could be grown. Other faces, endings or oxygen contents can give very different values."], "caution": "Some of these results are doubtful; see the notes after them.", "substrate": {"formula": "ScTaO4", "space_group": "P2/c", "lattice_lengths_A": [4.803, 5.675, 5.108], "face": "(110)", "cells_in_the_ending": 1, "outer_planes_before_relaxing": "ScTaO₂, O₂ at 0.8 Å, O₂ at 2.0 Å, ScTaO₂ at 2.7 Å", "on_the_relaxed_bare_face": "each element's outermost atom lies at a depth of 0.0 Å for O, 0.6 Å for Sc and 0.7 Å for Ta", "hse06_gap_eV": 5.79, "r2scan_rvv10_gap_without_spin_orbit_coupling_eV": 4.66, "spin_orbit_coupling_included": true, "bare_ionisation_energy_eV": 8.08, "bare_electron_affinity_eV": 2.29}, "film": {"formula": "InGaAs2", "space_group": "P-4m2", "lattice_lengths_A": [4.129, 4.129, 5.929], "face": "(100)", "cells_in_the_ending": 1, "outer_planes_before_relaxing": "GaAs, InAs at 2.1 Å", "on_the_relaxed_bare_face": "each element's outermost atom lies at a depth of 0.0 Å for As, 0.8 Å for Ga and 2.2 Å for In", "note": "The lattice lengths are the unstrained crystal's, and the bare levels the strained film's.", "hse06_gap_eV": 0.56, "r2scan_rvv10_gap_without_spin_orbit_coupling_eV": 0.33, "spin_orbit_coupling_included": true, "bare_ionisation_energy_eV": 5.22, "bare_electron_affinity_eV": 4.66}, "fit": "3 cells of InGaAs₂(100) on 2 of ScTaO₄(110), with [01-1] along [1-10], in 76.0 Å² and 192 atoms; the film is strained by +2.9% and +0.5% in the plane and −1.1% along its normal", "values": {"valence_offset_eV": 3.39, "conduction_offset_eV": -1.84, "work_of_separation_J_per_m2": 0.51, "shortest_distance_across_A": 1.95, "interface_dipole_eV": 0.53, "alignment": "straddling (type I), with the lower conduction edge in InGaAs₂ and the higher valence edge in InGaAs₂"}, "standard_errors": {"valence_offset_eV": 0.08, "conduction_offset_eV": 0.08, "interface_dipole_eV": 0.19, "shortest_distance_across_A": 0.14}, "definitions": {"valence_offset_eV": "The film's valence edge less the substrate's.", "conduction_offset_eV": "The film's conduction edge less the substrate's.", "work_of_separation_J_per_m2": "The energy to part the interface into two relaxed slabs, with the film still strained.", "shortest_distance_across_A": "The shortest distance between an atom of the substrate and one of the film.", "interface_dipole_eV": "How far joining raises the film's levels against the substrate's, from where a common vacuum level puts them.", "standard_errors": "Rough allowances for tied endings, a field in a slab, charge in r²SCAN's bands or a semimetal's gap on the k-mesh. They aren't statistical, and leave out the method's own error."}, "search": ["the learned potential PET-MAD, with D3's dispersion, relaxed 32 placings of 2 pairs of endings, and has a work of separation of 0.46 J/m² for this one", "ScTaO₄ ends, before relaxing and in one cell of its face, in ScTaO₂, O₂ at 0.8 Å, O₂ at 2.0 Å, ScTaO₂ at 2.7 Å", "InGaAs₂ ends, before relaxing and in one cell of its face, in GaAs, InAs at 2.1 Å", "InGaAs₂'s indices are on its ordered cell's axes, and its (100) is the (110) face of its parent zincblende"], "other_endings": ["in the same DFT with InGaAs₂ ending in InAs, GaAs at 2.1 Å, which ranks 0.00 J/m² behind: valence offset +3.23 eV, conduction offset −2.00 eV, dipole +0.15 eV and work of separation 0.50 J/m², with a bare ionisation energy of 5.00 eV for InGaAs₂ and In–O nearest across (its joined cell's furthest atom, of O, moved 0.65 Å)", "another pair of endings ties with the first, in this ranking or in the potential's alone, so its values could have come first"], "bonding": "shortest distance across 1.95 Å (Ga–O, the film's atom first); contacts within 1.17 times their covalent radii and 0.7 Å of both atoms' shortest: Ga–O 2.6 per nm² at 1.95–1.98 Å, As–Ta 1.3 per nm² at 2.69 Å, As–Sc 1.3 per nm² at 2.81 Å", "structure": {"cell_A": [[-0.122, 7.434, 0.0], [-10.217, 0.0, 0.0], [0.0, 0.0, 56.0]], "symbols": "O O Sc Ta O O O O Ta Sc O O O O Sc Ta O O O O Ta Sc O O O O Sc Ta O O O O Ta Sc O O O O Sc Ta O O O O Sc Ta O O O O Sc Ta O O O O Ta Sc O O O O Sc Ta O O O O Ta Sc O O O O Sc Ta O O O O Ta Sc O O O O Sc Ta O O O O Ta Sc O O O O Sc Ta O O O O Sc Ta O O O O Sc Ta O O O O Ta Sc O O In As Ga As In As Ga As In As Ga As In As Ga As In As Ga As In As Ga As In As Ga As In As Ga As In As Ga As In As Ga As In As Ga As In As Ga As In As Ga As In As Ga As In As Ga As In As Ga As In As Ga As In As Ga As", "substrate_atoms": 120, "positions_from_the_learned_potential_A": [[-3.29, 4.35, 6.69], [-3.74, 0.9, 6.63], [-3.51, 6.35, 7.26], [-3.76, 2.64, 7.37], [-5.49, 3.02, 7.78], [-1.76, 6.92, 7.88], [-2.88, 2.36, 9.01], [-4.5, 6.03, 9.02], [-1.08, 6.92, 9.61], [-1.08, 3.19, 9.65], [-0.23, 1.21, 9.85], [-1.99, 5.03, 9.89], [-2.73, 7.32, 10.66], [-4.44, 3.72, 10.71], [-3.61, 1.68, 10.92], [-3.64, 5.41, 10.92], [-0.16, 6.38, 11.45], [-1.89, 2.67, 11.57], [-2.89, 5.33, 12.65], [-4.57, 1.63, 12.75], [-1.09, 2.62, 13.28], [-1.16, 6.33, 13.29], [-0.33, 4.33, 13.49], [-2.02, 0.71, 13.52], [-2.73, 2.98, 14.35], [-4.53, 6.79, 14.38], [-3.71, 4.8, 14.58], [-3.65, 1.08, 14.59], [-0.17, 2.07, 15.12], [-1.98, 5.8, 15.22], [-2.89, 1.0, 16.31], [-4.69, 4.73, 16.41], [-1.22, 5.72, 16.95], [-1.16, 2.0, 16.95], [-0.33, 0.0, 17.15], [-2.14, 3.81, 17.19], [-2.85, 6.08, 18.01], [-4.53, 2.46, 18.05], [-3.71, 0.46, 18.25], [-3.77, 4.18, 18.25], [-0.29, 5.17, 18.79], [-1.98, 1.47, 18.89], [-3.0, 4.11, 19.98], [-4.69, 0.41, 20.08], [-1.27, 5.12, 20.58], [-1.22, 1.4, 20.59], [-0.46, 3.11, 20.82], [-2.25, 6.93, 20.82], [-2.83, 1.78, 21.68], [-4.65, 5.56, 21.71], [-3.81, 3.58, 21.92], [-3.86, 7.27, 21.91], [-0.32, 0.85, 22.52], [-2.07, 4.64, 22.52], [-3.07, 7.3, 23.58], [-4.65, 3.53, 23.77], [-1.15, 4.3, 24.11], [-1.4, 0.88, 24.23], [-0.94, 5.89, 25.14], [-2.01, 2.76, 24.67], [-8.39, 4.35, 6.69], [-8.85, 0.9, 6.63], [-8.62, 6.35, 7.26], [-8.87, 2.64, 7.37], [-0.38, 3.02, 7.78], [-6.87, 6.92, 7.88], [-7.98, 2.36, 9.01], [-9.61, 6.03, 9.02], [-6.19, 6.92, 9.61], [-6.19, 3.19, 9.65], [-5.34, 1.21, 9.85], [-7.1, 5.03, 9.89], [-7.84, 7.32, 10.66], [-9.55, 3.72, 10.71], [-8.72, 1.68, 10.92], [-8.75, 5.41, 10.92], [-5.27, 6.38, 11.45], [-7.0, 2.67, 11.57], [-7.99, 5.33, 12.65], [-9.68, 1.63, 12.75], [-6.2, 2.62, 13.28], [-6.26, 6.33, 13.29], [-5.44, 4.33, 13.49], [-7.13, 0.71, 13.52], [-7.83, 2.98, 14.35], [-9.64, 6.79, 14.38], [-8.82, 4.8, 14.58], [-8.76, 1.08, 14.59], [-5.28, 2.07, 15.12], [-7.09, 5.8, 15.22], [-7.99, 1.0, 16.31], [-9.8, 4.73, 16.41], [-6.32, 5.72, 16.95], [-6.26, 2.0, 16.95], [-5.44, 0.0, 17.15], [-7.25, 3.81, 17.19], [-7.96, 6.08, 18.01], [-9.64, 2.46, 18.05], [-8.82, 0.46, 18.25], [-8.88, 4.18, 18.25], [-5.4, 5.17, 18.79], [-7.09, 1.47, 18.89], [-8.09, 4.11, 19.98], [-9.81, 0.42, 20.1], [-6.36, 5.08, 20.63], [-6.32, 1.38, 20.6], [-5.54, 3.08, 20.83], [-7.35, 6.88, 20.9], [-7.95, 1.74, 21.68], [-9.78, 5.57, 21.72], [-8.92, 3.56, 21.87], [-9.01, 7.29, 21.94], [-5.39, 0.81, 22.46], [-7.18, 4.35, 22.62], [-8.32, 7.19, 23.65], [-9.71, 3.63, 23.73], [-6.3, 4.13, 24.26], [-6.38, 0.34, 24.13], [-5.92, 5.92, 24.53], [-6.79, 2.13, 25.01], [-1.11, 3.37, 48.74], [-6.98, 0.78, 49.37], [-7.67, 1.77, 47.21], [-10.15, 1.65, 47.18], [-0.86, 3.04, 45.1], [-6.87, 0.64, 45.12], [-7.67, 1.78, 43.08], [-10.15, 1.66, 43.08], [-0.86, 3.03, 41.03], [-6.85, 0.63, 41.03], [-7.67, 1.78, 38.99], [-10.15, 1.66, 38.99], [-0.86, 3.03, 36.95], [-6.85, 0.63, 36.95], [-7.67, 1.78, 34.91], [-10.15, 1.66, 34.91], [-0.86, 3.03, 32.87], [-6.85, 0.63, 32.86], [-7.67, 1.83, 30.82], [-10.16, 1.64, 30.8], [-0.78, 2.84, 28.6], [-6.83, 0.73, 28.76], [-7.65, 2.01, 26.77], [-10.07, 1.46, 26.53], [-7.96, 5.85, 48.74], [-3.61, 3.26, 49.37], [-4.3, 4.24, 47.21], [-6.79, 4.13, 47.18], [-7.72, 5.51, 45.1], [-3.5, 3.12, 45.12], [-4.3, 4.26, 43.08], [-6.79, 4.14, 43.08], [-7.71, 5.51, 41.03], [-3.49, 3.11, 41.03], [-4.3, 4.26, 38.99], [-6.79, 4.14, 38.99], [-7.71, 5.51, 36.95], [-3.49, 3.11, 36.95], [-4.3, 4.26, 34.91], [-6.79, 4.14, 34.91], [-7.71, 5.51, 32.87], [-3.49, 3.11, 32.86], [-4.28, 4.28, 30.85], [-6.78, 4.19, 30.8], [-7.8, 5.71, 28.87], [-3.41, 3.08, 28.84], [-4.48, 4.66, 27.35], [-6.88, 4.32, 26.88], [-4.47, 0.9, 48.74], [-0.25, 5.74, 49.37], [-0.94, 6.72, 47.21], [-3.42, 6.61, 47.18], [-4.23, 0.56, 45.1], [-0.14, 5.6, 45.12], [-0.94, 6.73, 43.08], [-3.42, 6.62, 43.08], [-4.22, 0.56, 41.03], [-0.12, 5.58, 41.03], [-0.94, 6.73, 38.99], [-3.42, 6.62, 38.99], [-4.22, 0.56, 36.95], [-0.12, 5.58, 36.95], [-0.94, 6.73, 34.91], [-3.42, 6.62, 34.91], [-4.22, 0.56, 32.87], [-0.12, 5.58, 32.86], [-0.95, 6.7, 30.82], [-3.43, 6.64, 30.84], [-4.23, 0.57, 28.78], [-0.16, 5.42, 28.84], [-1.08, 6.64, 26.94], [-3.56, 6.78, 26.63]], "relaxed_positions_A": [[-3.29, 4.35, 6.69], [-3.74, 0.9, 6.63], [-3.51, 6.35, 7.26], [-3.76, 2.64, 7.37], [-5.49, 3.02, 7.78], [-1.76, 6.92, 7.88], [-2.88, 2.36, 9.01], [-4.5, 6.03, 9.02], [-1.08, 6.92, 9.61], [-1.08, 3.19, 9.65], [-0.23, 1.21, 9.85], [-1.99, 5.03, 9.89], [-2.73, 7.32, 10.66], [-4.44, 3.72, 10.71], [-3.61, 1.68, 10.92], [-3.64, 5.41, 10.92], [-0.16, 6.38, 11.45], [-1.89, 2.67, 11.57], [-2.89, 5.33, 12.65], [-4.57, 1.63, 12.75], [-1.09, 2.62, 13.28], [-1.16, 6.33, 13.29], [-0.33, 4.33, 13.49], [-2.02, 0.71, 13.52], [-2.73, 2.98, 14.35], [-4.53, 6.79, 14.38], [-3.71, 4.8, 14.58], [-3.65, 1.08, 14.59], [-0.17, 2.07, 15.12], [-1.98, 5.8, 15.22], [-2.89, 1.0, 16.31], [-4.69, 4.73, 16.41], [-1.22, 5.72, 16.95], [-1.16, 2.0, 16.95], [-0.33, 0.0, 17.15], [-2.14, 3.81, 17.19], [-2.85, 6.08, 18.01], [-4.53, 2.46, 18.05], [-3.71, 0.46, 18.25], [-3.77, 4.18, 18.25], [-0.29, 5.17, 18.79], [-1.98, 1.47, 18.89], [-3.0, 4.1, 19.97], [-4.68, 0.4, 20.07], [-1.27, 5.12, 20.59], [-1.22, 1.38, 20.6], [-0.46, 3.1, 20.81], [-2.25, 6.92, 20.81], [-2.82, 1.77, 21.69], [-4.65, 5.55, 21.71], [-3.8, 3.57, 21.93], [-3.85, 7.26, 21.92], [-0.32, 0.83, 22.51], [-2.08, 4.63, 22.52], [-3.05, 7.27, 23.57], [-4.66, 3.51, 23.77], [-1.16, 4.29, 24.12], [-1.41, 0.92, 24.22], [-0.92, 5.82, 25.2], [-2.05, 2.77, 24.68], [-8.39, 4.35, 6.69], [-8.85, 0.9, 6.63], [-8.62, 6.35, 7.26], [-8.87, 2.64, 7.37], [-0.38, 3.02, 7.78], [-6.87, 6.92, 7.88], [-7.98, 2.36, 9.01], [-9.61, 6.03, 9.02], [-6.19, 6.92, 9.61], [-6.19, 3.19, 9.65], [-5.34, 1.21, 9.85], [-7.1, 5.03, 9.89], [-7.84, 7.32, 10.66], [-9.55, 3.72, 10.71], [-8.72, 1.68, 10.92], [-8.75, 5.41, 10.92], [-5.27, 6.38, 11.45], [-7.0, 2.67, 11.57], [-7.99, 5.33, 12.65], [-9.68, 1.63, 12.75], [-6.2, 2.62, 13.28], [-6.26, 6.33, 13.29], [-5.44, 4.33, 13.49], [-7.13, 0.71, 13.52], [-7.83, 2.98, 14.35], [-9.64, 6.79, 14.38], [-8.82, 4.8, 14.58], [-8.76, 1.08, 14.59], [-5.28, 2.07, 15.12], [-7.09, 5.8, 15.22], [-7.99, 1.0, 16.31], [-9.8, 4.73, 16.41], [-6.32, 5.72, 16.95], [-6.26, 2.0, 16.95], [-5.44, 0.0, 17.15], [-7.25, 3.81, 17.19], [-7.96, 6.08, 18.01], [-9.64, 2.46, 18.05], [-8.82, 0.46, 18.25], [-8.88, 4.18, 18.25], [-5.4, 5.17, 18.79], [-7.09, 1.47, 18.89], [-8.1, 4.11, 19.97], [-9.8, 0.41, 20.08], [-6.36, 5.07, 20.64], [-6.32, 1.36, 20.61], [-5.54, 3.07, 20.83], [-7.35, 6.87, 20.89], [-7.95, 1.73, 21.66], [-9.78, 5.56, 21.73], [-8.93, 3.54, 21.87], [-9.0, 7.28, 21.94], [-5.39, 0.78, 22.47], [-7.2, 4.35, 22.61], [-8.29, 7.19, 23.63], [-9.75, 3.58, 23.72], [-6.3, 4.11, 24.25], [-6.36, 0.33, 24.16], [-5.91, 5.91, 24.53], [-6.82, 2.14, 24.99], [-1.12, 3.36, 48.73], [-6.99, 0.77, 49.36], [-7.68, 1.76, 47.2], [-10.16, 1.64, 47.17], [-0.87, 3.03, 45.09], [-6.88, 0.63, 45.11], [-7.68, 1.77, 43.07], [-10.16, 1.65, 43.07], [-0.87, 3.02, 41.02], [-6.86, 0.62, 41.02], [-7.68, 1.77, 38.98], [-10.16, 1.65, 38.98], [-0.87, 3.02, 36.94], [-6.86, 0.62, 36.94], [-7.68, 1.77, 34.9], [-10.16, 1.65, 34.9], [-0.87, 3.02, 32.86], [-6.86, 0.62, 32.86], [-7.68, 1.81, 30.81], [-10.17, 1.63, 30.78], [-0.79, 2.82, 28.58], [-6.85, 0.73, 28.74], [-7.68, 2.04, 26.76], [-10.09, 1.42, 26.53], [-7.97, 5.84, 48.73], [-3.62, 3.25, 49.36], [-4.31, 4.23, 47.2], [-6.8, 4.12, 47.17], [-7.73, 5.5, 45.09], [-3.51, 3.11, 45.11], [-4.31, 4.24, 43.07], [-6.8, 4.13, 43.07], [-7.72, 5.5, 41.02], [-3.5, 3.1, 41.02], [-4.31, 4.24, 38.98], [-6.8, 4.13, 38.98], [-7.72, 5.5, 36.94], [-3.5, 3.1, 36.94], [-4.31, 4.24, 34.9], [-6.8, 4.13, 34.9], [-7.72, 5.5, 32.86], [-3.5, 3.1, 32.86], [-4.29, 4.27, 30.84], [-6.79, 4.18, 30.78], [-7.81, 5.71, 28.87], [-3.43, 3.07, 28.83], [-4.47, 4.65, 27.31], [-6.88, 4.34, 26.86], [-4.48, 0.89, 48.73], [-0.26, 5.73, 49.36], [-0.95, 6.71, 47.2], [-3.43, 6.6, 47.17], [-4.24, 0.55, 45.09], [-0.15, 5.59, 45.11], [-0.95, 6.72, 43.07], [-3.43, 6.61, 43.07], [-4.23, 0.55, 41.02], [-0.13, 5.57, 41.02], [-0.95, 6.72, 38.98], [-3.43, 6.61, 38.98], [-4.23, 0.55, 36.94], [-0.13, 5.57, 36.94], [-0.95, 6.72, 34.9], [-3.43, 6.61, 34.9], [-4.23, 0.55, 32.86], [-0.13, 5.57, 32.86], [-0.96, 6.69, 30.82], [-3.44, 6.63, 30.82], [-4.25, 0.55, 28.77], [-0.17, 5.4, 28.84], [-1.1, 6.63, 26.96], [-3.57, 6.79, 26.6]], "largest_force_eV_per_A": 0.068}, "notes_on_the_results": {"warnings": ["The crystals have begun to react or mix, and the values include that. These atoms have lost at least half of their shortest bonds to their own crystal, and are bonded to the other: 1 O of ScTaO₄ (from Sc to Ga)."]}, "run_times": ["structure search with the learned potential PET-MAD and D3 (192 atoms): 524 s on 16 vCPUs (AMD EPYC).", "r²SCAN+rVV10 potentials and edges of a bulk crystal in our DFT code, 2 runs (4 to 12 atoms): 5 to 6 s each on 16 vCPUs (AMD EPYC).", "HSE06 band edges of a bulk crystal in our DFT code, 2 runs (4 to 12 atoms): 7 to 11 s each on 16 vCPUs (AMD EPYC).", "r²SCAN+rVV10 relaxation of a slab in our DFT code, 5 runs (72 to 192 atoms): 59 to 444 s each on 16 vCPUs (AMD EPYC, Intel Xeon).", "r²SCAN+rVV10 single point of a slab in our DFT code, 5 runs (72 to 192 atoms): 58 to 331 s each on 16 vCPUs (AMD EPYC)."]}